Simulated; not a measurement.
{"film": "amorphous In–Ga oxide (In:Ga = 1:5)", "defect": "two H in an oxygen vacancy", "series": "Pairs of H in oxygen vacancies in amorphous In–Ga oxide (In:Ga = 1:5), from site to site", "method": "Plane-wave PAW DFT in our DFT code, at the one k-point (¼, ¼, ¼) and at the film's own fixed lattice. r²SCAN found the structures, with the middle of a smooth cutoff at 330 eV in the searches and then at 540 eV. HSE06, DD-PBE0 and HISS are single points at those structures, at 510 eV. DD-PBE0 has 1/ε∞ = 0.298 of exact exchange, by the film's calculated ε∞, and HISS is a double range-separated hybrid. An even number of electrons was relaxed without spin, and then tested for a lower magnetic state in r²SCAN, but in the hybrids only at saddles with a narrow gap. \"HSE06, relaxed\" is no single point, but has each structure converged again in HSE06. At each charge DFT relaxed starting structures about the site, and for a full shell that stayed there a learned potential proposed more. The lowest form at the site was taken, which needn't be the lowest in the cell. Where hops were searched, it then settled, step by step, into any lower minimum that it reaches with its electrons kept, either over less than 0.2 eV or, if that minimum is no hop away, by a way no higher than its lowest hop. Values are for the settled form unless they say otherwise. At charge 0 only forms with both H on metals were searched, and others may lie lower. At +2, which was searched less widely, the pair is H₂, or one H on metal with a hydroxyl near it. A hop moves an O or H by over 1.5 Å to another site, or changes what an H is bonded to. It keeps any trapped electrons at every minimum and saddle on its way, and in r²SCAN has a barrier back of at least 0.15 eV. Its barrier is r²SCAN's highest saddle over the start, with no zero-point energy or correction for images. Where it has several, those within 0.1 eV of that one were tested too, and some lower ones, as where its prefactor is large. Its rate adds the waiting time over any of them that lengthens the wait by a quarter or more in some method. An untested one may still be the slowest. A rate is along that one way, and counts no time in any minimum but the start. A hop's end may fall further. A single hop may be undone, so these aren't the activation energies of diffusion. Climbing-image nudged elastic bands (NEBs) ran towards the likeliest neighbouring minima. A saddle was sought at each hump, and any that converged was relaxed down both sides, until saddles, or NEBs with no hump, joined the two ends, or a few rounds had run. The lowest hops found are given, with each sort of end in turn. Rates are from harmonic transition-state theory with quantum modes and no thermal expansion, times Skodje and Truhlar's tunnelling factor for a parabolic barrier. A prefactor is one saddle's rate divided by exp(−barrier/kT), so it includes the zero-point energy, which the barrier leaves out. Every method's rate has r²SCAN's prefactor, in which any other mode within 15 cm⁻¹ of zero counts as 15. The modes are the whole cell's, at the lower cutoff. Structures and charges are r²SCAN's. In, Ga and Zn count as bonded to O within 2.65, 2.35 and 2.5 Å, and to H within 2.45, 2.2 and 2.25. A bond to O is broken or made if it passes that by 0.15 Å on both sides. Coordinates are in Å from the O, the vacant site, the H or the middle of two H.", "film's_making": "The film is modelled by 8 cubic, periodic and stoichiometric cells of 180 atoms, with no surface and no hydrogen of their own. A learned potential cooled each from a melt, at 10 K/ps from 1,900 to 700 K, at no pressure. r²SCAN relaxed the cells to zero pressure, though a cube keeps a shear stress of about 1 GPa, and aged them: it put a vacancy (neutral, and +2) or a proton at each O, or a hydride beside each metal atom, relaxed, undid that and relaxed again, and kept any form that was over 0.04 eV lower with no O–O or metal–metal bond. A wider search can still find lower ones. A sputtered or ALD film isn't made so, and its structure may differ.", "known_errors": "At 34 sites r²SCAN's search was repeated with twice the effort and another seed. Of their 50 lowest barriers, 37 stayed within 0.05 eV. The rest moved by a median of 24%, and three several-fold, mostly as the defect began in another form. At the full cutoff and with opposite finite differences, 12 hops' r²SCAN prefactors moved by 0.08 of a decade (root mean square; 20%), but the harmonic approximation itself wasn't tested. Converged again in cells eight times as large, in r²SCAN at the lower cutoff, 61 barriers moved by 0.10 eV (root mean square; 12% of their mean), and most where the defect rearranges the film widely. Nine more had saddles whose filled level lay over r²SCAN's conduction edge or within 0.3 eV of it, and at least four of those ionised. Even with their electrons kept at the defect, the nine fell by 25% on average (17% in HSE06 at those structures), and two by over 75%. At the same structures, 31 r²SCAN barriers differed in VASP by 0.05 eV (root mean square; 6%). Against the RPA at the same structures, 36 barriers of defects with H were on average 12% lower in r²SCAN, and 7 to 8% in HSE06 and DD-PBE0, while HISS's scattered by 12%. For 24 of bare vacancies, the root mean square difference was 5% in HSE06 and DD-PBE0, 10% in r²SCAN and 14% in HISS.", "lab_check": "We found no measured barrier or rate that is known to be this defect's, so these values are unchecked. Models of films' anneals and transistors' drift that were built on like calculations have missed their tests against measurements.", "cell": {"atoms": "In12 Ga60 O108", "side_Å": 13.06, "film's_density_g/cm³": 5.5}, "site": "cell 4, site 140 (Ga3), an O that was chosen at random, apart from its cell's others, but its defect then led to a lower form of the cell, in which it needn't be a typical one", "charges": [{"charge": "0", "start": {"vacant_O_site_in_the_perfect_film": {"its_metals_(and_how_many_O_each_has)": "Ga at 1.87 Å (4 O), Ga at 1.89 Å (4 O), Ga at 1.91 Å (4 O)", "Bader_charge_e": -1.33, "electron's_potential_energy_over_the_mean_at_O_eV": -0.74}, "hydrogen_is": "two H on metals", "hydrogen": [{"nearest_O_Å": 2.683, "its_metals": "Ga at 1.68 Å (3 O), Ga at 1.68 Å (3 O)", "other_H_Å": 2.23, "Bader_charge_e": -0.47}, {"nearest_O_Å": 2.623, "its_metals": "Ga at 1.58 Å (3 O)", "other_H_Å": 2.23, "Bader_charge_e": -0.45}]}, "search": "61 relaxations at neighbouring places, 36 NEBs and 38 saddles", "hops": [{"hop": "from two H on metals to one H on metal and a hydroxyl", "saddles_on_the_way": 3, "H_moves_Å": [1.82, 0.1], "film's_change": {"furthest_move": "Ga by 1.26 Å", "move_over_0.5_Å": "1 Ga and 1 O", "bonds_broken": "2 Ga–O", "bonds_made": "3 Ga–O"}, "saddle": {"its_unstable_mode_moves_most": "H", "hydrogen": [{"nearest_O_Å": 1.269, "next_O_Å": 2.47, "between_those_O_Å": 2.81, "nearest_O's_metals": "Ga at 1.83 Å (4 O), Ga at 1.88 Å (5 O)", "other_H_Å": 3.069, "Bader_charge_e": 0.2}, {"nearest_O_Å": 2.677, "its_metals": "Ga at 1.55 Å (3 O)", "other_H_Å": 3.069, "Bader_charge_e": -0.41}], "atoms_within_3.5_Å_of_the_moving_H_xyz": "H 0.00 0.00 0.00; O -0.53 -1.02 0.53; Ga 0.68 1.53 0.47; O -1.07 1.49 1.65; Ga -1.10 -0.42 2.22; Ga 0.04 -1.23 -2.43; O 1.62 -1.50 -1.62; Ga -1.94 -1.92 -0.20; O 2.12 0.70 1.71; H 2.52 1.41 -1.04; O -1.17 0.12 -2.85; Ga 2.13 -2.55 -0.25; O -1.42 -2.35 -1.94; O -3.27 -0.85 -0.91", "imaginary_wavenumber_cm⁻¹": 1102}, "end": {"hydrogen_is": "one H on metal and a hydroxyl", "hydrogen": [{"nearest_O_Å": 1.015, "next_O_Å": 2.56, "between_those_O_Å": 2.81, "nearest_O's_metals": "Ga at 1.86 Å (4 O), Ga at 1.90 Å (5 O)", "other_H_Å": 3.502, "Bader_charge_e": 0.51}, {"nearest_O_Å": 2.637, "its_metals": "Ga at 1.56 Å (3 O)", "other_H_Å": 3.502, "Bader_charge_e": -0.42}], "trapped_electrons": {"of_the_highest_filled_level": "Ga with 3 O has 36% (and gains 1.03 e)"}}, "end_over_the_start_eV": {"r²SCAN": 1.18, "HSE06": 1.12, "DD-PBE0": 1.15, "HISS": 1.23, "HSE06, relaxed": 1.11}, "barrier_eV": {"r²SCAN": 1.33, "HSE06": 1.33, "DD-PBE0": 1.36, "HISS": 1.43, "HSE06, relaxed": 1.33}, "barrier's_range_across_methods": {"eV": 0.1, "percent_of_their_mean": 7}, "zero-point_change_eV": -0.06, "rates": {"100 °C": {"prefactor_THz": 330.0, "log10_of_the_rate_per_second": {"r²SCAN": -3.5, "HSE06": -3.5, "DD-PBE0": -3.8, "HISS": -4.8, "HSE06, relaxed": -3.4}, "range_in_decades": 1.4, "H's_rate_over_D's": 2.7}, "250 °C": {"prefactor_THz": 190.0, "log10_of_the_rate_per_second": {"r²SCAN": 1.4, "HSE06": 1.4, "DD-PBE0": 1.2, "HISS": 0.5, "HSE06, relaxed": 1.5}, "range_in_decades": 1.0, "H's_rate_over_D's": 2.0}, "400 °C": {"prefactor_THz": 140.0, "log10_of_the_rate_per_second": {"r²SCAN": 4.2, "HSE06": 4.2, "DD-PBE0": 4.0, "HISS": 3.4, "HSE06, relaxed": 4.2}, "range_in_decades": 0.8, "H's_rate_over_D's": 1.8}}, "notes": ["At the end, in r²SCAN, the highest filled level lies over the conduction edge or within 0.3 eV of it, so in a larger cell the band may take its electrons."]}, {"hop": "from two H on metals to H₂", "saddles_on_the_way": 3, "H_moves_Å": [2.25, 0.66], "film's_change": {"furthest_move": "O by 1.24 Å", "move_over_0.5_Å": "4 O and 3 Ga", "bonds_broken": "2 Ga–O", "bonds_made": "3 Ga–O"}, "saddle": {"its_unstable_mode_moves_most": "H", "hydrogen": [{"nearest_O_Å": 2.628, "its_metals": "Ga at 1.82 Å (3 O), Ga at 2.08 Å (3 O)", "other_H_Å": 1.231, "Bader_charge_e": -0.19}, {"nearest_O_Å": 2.531, "its_metals": "Ga at 1.90 Å (4 O)", "other_H_Å": 1.231, "Bader_charge_e": -0.38}], "atoms_within_3.5_Å_of_the_moving_H_xyz": "H 0.00 0.00 0.00; H 1.20 0.26 -0.06; Ga -0.94 0.53 1.46; Ga -1.55 -1.31 -0.44; O 0.24 -0.43 2.58; O -0.35 -2.68 -0.79; O -0.37 -0.88 -2.67; Ga 1.19 0.07 -2.62; O -0.78 2.35 1.50; Ga 3.07 -0.03 -0.23; O 1.28 1.85 -2.30; Ga 1.75 -1.42 2.30; O 2.59 -0.81 -1.89; O 2.86 -1.58 0.84; O -2.40 -2.15 1.12; O -2.63 0.35 2.23", "imaginary_wavenumber_cm⁻¹": 1188}, "end": {"hydrogen_is": "H₂", "hydrogen": [{"nearest_O_Å": 2.633, "other_H_Å": 0.746, "Bader_charge_e": -0.03}, {"nearest_O_Å": 2.425, "other_H_Å": 0.746, "Bader_charge_e": 0.0}], "trapped_electrons": {"of_the_highest_filled_level": "Ga with 3 O has 20% (and gains 0.64 e), Ga with 3 O has 18% (and gains 0.59 e)", "closest_of_those_metals": "Ga–Ga at 2.43 Å, against 3.16 in the perfect film"}}, "end_over_the_start_eV": {"r²SCAN": 0.36, "HSE06": 0.32, "DD-PBE0": 0.31, "HISS": 0.28, "HSE06, relaxed": 0.29}, "barrier_eV": {"r²SCAN": 1.39, "HSE06": 1.45, "DD-PBE0": 1.49, "HISS": 1.6, "HSE06, relaxed": 1.43}, "barrier's_range_across_methods": {"eV": 0.21, "percent_of_their_mean": 14}, "zero-point_change_eV": -0.11, "rates": {"100 °C": {"prefactor_THz": 1600.0, "log10_of_the_rate_per_second": {"r²SCAN": -3.6, "HSE06": -4.3, "DD-PBE0": -4.9, "HISS": -6.4, "HSE06, relaxed": -4.1}, "range_in_decades": 2.8, "H's_rate_over_D's": 5.5}, "250 °C": {"prefactor_THz": 420.0, "log10_of_the_rate_per_second": {"r²SCAN": 1.2, "HSE06": 0.7, "DD-PBE0": 0.3, "HISS": -0.8, "HSE06, relaxed": 0.8}, "range_in_decades": 2.0, "H's_rate_over_D's": 2.9}, "400 °C": {"prefactor_THz": 240.0, "log10_of_the_rate_per_second": {"r²SCAN": 3.9, "HSE06": 3.6, "DD-PBE0": 3.2, "HISS": 2.4, "HSE06, relaxed": 3.7}, "range_in_decades": 1.6, "H's_rate_over_D's": 2.2}}}, {"hop": "H moves among the metals", "saddles_on_the_way": 2, "H_moves_Å": [0.33, 3.43], "film's_change": {"furthest_move": "O by 1.42 Å", "move_over_0.5_Å": "6 O and 5 Ga", "bonds_broken": "1 In–O and 3 Ga–O", "bonds_made": "1 In–O and 5 Ga–O"}, "saddle": {"its_unstable_mode_moves_most": "H", "hydrogen": [{"nearest_O_Å": 2.769, "its_metals": "Ga at 1.69 Å (3 O), Ga at 1.72 Å (3 O)", "other_H_Å": 4.441, "Bader_charge_e": -0.46}, {"nearest_O_Å": 2.361, "its_metals": "Ga at 1.72 Å (4 O)", "other_H_Å": 4.441, "Bader_charge_e": -0.5}], "atoms_within_3.5_Å_of_the_moving_H_xyz": "H 0.00 0.00 0.00; Ga -1.46 -0.83 -0.37; Ga 0.45 -1.17 1.84; O -0.64 -2.16 0.70; O -2.21 0.93 -0.28; Ga -1.05 1.44 -1.80; O 2.22 -1.01 1.29; O -1.50 -0.63 -2.31; O 0.58 0.41 2.84; O 0.62 1.53 -2.51; O -0.53 2.93 -0.44; Ga 2.49 -1.68 -0.38; Ga -1.90 2.47 0.68; O 1.29 -2.61 -1.40; O 3.05 -0.46 -1.62", "imaginary_wavenumber_cm⁻¹": 168}, "end": {"hydrogen_is": "two H on metals", "hydrogen": [{"nearest_O_Å": 2.665, "its_metals": "Ga at 1.66 Å (3 O), Ga at 1.71 Å (4 O)", "other_H_Å": 4.876, "Bader_charge_e": -0.44}, {"nearest_O_Å": 2.452, "its_metals": "Ga at 1.57 Å (3 O), Ga at 1.98 Å (4 O)", "other_H_Å": 4.876, "Bader_charge_e": -0.45}]}, "end_over_the_start_eV": {"r²SCAN": 0.67, "HSE06": 0.62, "DD-PBE0": 0.59, "HISS": 0.54, "HSE06, relaxed": 0.62}, "barrier_eV": {"r²SCAN": 1.56, "HSE06": 1.63, "DD-PBE0": 1.67, "HISS": 1.82, "HSE06, relaxed": 1.64}, "barrier's_range_across_methods": {"eV": 0.26, "percent_of_their_mean": 16}, "zero-point_change_eV": -0.07, "rates": {"100 °C": {"prefactor_THz": 54.0, "log10_of_the_rate_per_second": {"r²SCAN": -7.3, "HSE06": -8.3, "DD-PBE0": -8.8, "HISS": -10.8, "HSE06, relaxed": -8.4}, "range_in_decades": 3.5, "H's_rate_over_D's": 1.5}, "250 °C": {"prefactor_THz": 36.0, "log10_of_the_rate_per_second": {"r²SCAN": -1.4, "HSE06": -2.2, "DD-PBE0": -2.5, "HISS": -4.0, "HSE06, relaxed": -2.2}, "range_in_decades": 2.5, "H's_rate_over_D's": 1.3}, "400 °C": {"prefactor_THz": 30.0, "log10_of_the_rate_per_second": {"r²SCAN": 1.8, "HSE06": 1.2, "DD-PBE0": 1.0, "HISS": -0.1, "HSE06, relaxed": 1.2}, "range_in_decades": 2.0, "H's_rate_over_D's": 1.2}}}]}], "note_on_the_runs": "A run of rough relaxations has up to four, with the time of all and the steps of the longest.", "run_times": ["rough r²SCAN relaxations of a search, in our DFT code, 25 runs (181 atoms): 520 to 3,610 s each on 4 vCPUs (AMD EPYC, Intel Xeon).", "rough r²SCAN bands, with their saddles and descents, in our DFT code, 26 runs (181 atoms): 156 to 9,375 s each on 4 vCPUs (AMD EPYC, Intel Xeon).", "rough r²SCAN bands, with their saddles and descents, in our DFT code, 19 runs (181 atoms): 325 to 4,427 s each on 8 vCPUs (AMD EPYC, AMD EPYC 9755, Intel Xeon).", "rough r²SCAN relaxations of a search, in our DFT code, 17 runs (181 atoms): 20 to 49 s each on one H100.", "rough r²SCAN bands, with their saddles and descents, in our DFT code, 38 runs (181 atoms): 13 to 108 s each on one H100.", "r²SCAN saddle search and single point, in our DFT code (181 atoms): 272 s on 8 vCPUs (AMD EPYC).", "single points in HSE06, DD-PBE0, HISS, with the search for lower states, in our DFT code, 6 runs (181 atoms): 41 to 127 s each on one H100.", "HSE06 saddle search and single point, in our DFT code, 3 runs (181 atoms): 26 to 50 s each on one H100.", "r²SCAN relaxation and single point, in our DFT code (181 atoms): 672 s on 8 vCPUs (Intel Xeon).", "HSE06 relaxation and single point, in our DFT code, 3 runs (181 atoms): 28 to 29 s each on one H100.", "the whole cell's rough r²SCAN force constants, by finite differences, in our DFT code, 4 runs (181 atoms): 206 to 261 s each on one H100.", "r²SCAN saddle search and single point, in our DFT code, 2 runs (181 atoms): 15 to 17 s each on one H100.", "r²SCAN relaxation and single point, in our DFT code, 2 runs (181 atoms): 13 to 27 s each on one H100."]}